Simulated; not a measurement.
{"material": "Cmcm CrB(111) on F-43m GaP(110)", "family": "metals on semiconductors and insulators", "design": {"substrate": "GaP", "film": "CrB", "fit": 1}, "method": "One abrupt interface between two stoichiometric slabs in vacuum, at 0 K, with the film strained to the substrate. Indices are on the axes of each space group's standard setting. Each crystal was relaxed beforehand in r²SCAN+rVV10 in VASP. The learned potential PET-MAD ranked its faces and endings, and with D3 chose the arrangement, and but for magnetic metals and some other magnets set the film's thinning and inner displacements and each slab's far face, which DFT holds as they are. r²SCAN+rVV10 in our DFT code (PAW, 480 eV, dipole correction) relaxed up to 6 Å on each side of the interface, and the same atoms of each slab alone, for up to three pairs of endings. The values are those of the pair with the highest work of separation less the cost of its two cuts, which is the potential's less what the bare slabs gain in DFT. Band edges are those of the unstrained bulk crystals in HSE06, plus any spin–orbit shift from r²SCAN in VASP, lined up by the atoms' potentials in each slab's middle, and followed to the interface along any field there.", "check_against_measurements": {"summary": "The barriers were compared with published measurements on 249 pairs, whatever face was measured and with a pair's two barriers related by its measured gap, and were 0.45 eV off for electrons and 0.53 for holes (root mean square), with the largest misses on wide gaps. Their differences between two substrates under one metal beat predicting none, though for electrons only narrowly without the gaps of over 5 eV, but those between two metals on one substrate didn't: they were 0.44 eV off against 0.38, though 70% of those measured at 0.2 eV or more had the right sign. The works were compared with those of 62 pairs, mostly from liquid drops on ceramics or glass and then raised by 28% (the median by which the solid metals' calculated surface energies exceed their liquids' measured surface tensions), and were 0.76 J/m² too high on average, most of all on nitrides, SiC and diamond, and their differences were worse than predicting none (1.04 against 0.54 J/m²). The dipole is unchecked. Where two metals' barriers were calculated to differ by 0.65 eV or more, the measured difference was typically a third of that, so a ranking of metals is the calculation's, and may not hold in real contacts. The 25 electron barriers that were calculated at 0.6 eV or less, with 1.5 eV or more for holes, were 0.5 eV too low on average. About a fifth of the library was added after this comparison: most of its magnets, ordered alloys and semimetals, every crystal of over 24 atoms, and those with Pr, Nd or a noble gas. Eleven electron barriers with those metals, seven of them Cr's, were then 0.77 eV off, or 0.43 without Cr on BN, which was 2.2 eV too low. Three more were stopped unfinished.", "properties": {"electron barrier": {"bar": "missed, with an error in a change of substrate of 0.63 eV, against a bar of 0.40 and 1.31 for predicting no change", "least_change_taken_as_resolved": "0.65 eV"}, "hole barrier": {"bar": "missed, with an error in a change of substrate of 0.80 eV, against a bar of 0.40 and 1.71 for predicting no change", "least_change_taken_as_resolved": "0.8 eV"}}, "failed": {"a barrier's change between two metals on one substrate": "an error of 0.44 eV, against a bar of 0.40 and 0.38 for predicting no change", "work of separation": "an error in a change of 1.04 J/m², against a bar of 0.45 and 0.54 for predicting no change"}}, "known_limit": "Against measurements of liquid metals on crystals with a gap, this method's works of separation did worse than predicting no change. They are those of ideal, clean faces, and can be many times the measured ones, above all on diamond, SiC and nitrides. Our DFT code often warns that a k-mesh, which is shifted off Γ, lacks the crystal's symmetry. For 107 bulk crystals with that warning, the HSE06 gaps were within 0.1 eV of VASP's. Its effect on the slabs is untested.", "warnings": ["Nothing tests how far the two crystals would react in time, or whether this interface could be grown. Other faces, endings or oxygen contents can give very different values."], "caution": "Some of these results are doubtful; see the notes after them.", "substrate": {"formula": "GaP", "space_group": "F-43m", "lattice_lengths_A": [5.434, 5.434, 5.434], "face": "(110)", "cells_in_the_ending": 1, "outer_planes_before_relaxing": "GaP, GaP at 1.9 Å", "on_the_relaxed_bare_face": "each element's outermost atom lies at a depth of 0.0 Å for P and 0.6 Å for Ga", "hse06_gap_eV": 2.21, "r2scan_rvv10_gap_without_spin_orbit_coupling_eV": 1.79, "spin_orbit_coupling_included": true, "bare_ionisation_energy_eV": 5.75, "bare_electron_affinity_eV": 3.53}, "film": {"formula": "CrB", "space_group": "Cmcm", "lattice_lengths_A": [2.905, 7.79, 2.899], "face": "(111)", "cells_in_the_ending": 1, "outer_planes_before_relaxing": "CrB, CrB at 0.7 Å, CrB at 2.1 Å, CrB at 2.6 Å", "on_the_relaxed_bare_face": "each element's outermost atom lies at a depth of 0.0 Å for B and 0.4 Å for Cr", "note": "The lattice lengths are the unstrained crystal's, and the bare levels the strained film's.", "bare_work_function_eV": 5.15}, "fit": "5 cells of CrB(111) on 4 of GaP(110), with [3-1-2] along [1-1-2], in 83.5 Å² and 200 atoms; the film is strained by +4.6% and −3.4% in the plane and −0.3% along its normal", "values": {"electron_barrier_eV": 0.88, "hole_barrier_eV": 1.34, "work_of_separation_J_per_m2": 1.95, "shortest_distance_across_A": 1.88, "interface_dipole_eV": 0.74}, "standard_errors": {}, "definitions": {"electron_barrier_eV": "The substrate's conduction edge less the Fermi level.", "hole_barrier_eV": "The Fermi level less the substrate's valence edge.", "work_of_separation_J_per_m2": "The energy to part the interface into two relaxed slabs, with the film still strained.", "shortest_distance_across_A": "The shortest distance between an atom of the substrate and one of the film.", "interface_dipole_eV": "How far joining raises the film's levels against the substrate's, from where a common vacuum level puts them."}, "search": ["the learned potential PET-MAD, with D3's dispersion, relaxed 32 placings, and has a work of separation of 2.02 J/m² for this one", "GaP ends, before relaxing and in one cell of its face, in GaP, GaP at 1.9 Å", "CrB ends, before relaxing and in one cell of its face, in CrB, CrB at 0.7 Å, CrB at 2.1 Å, CrB at 2.6 Å"], "other_endings": [], "bonding": "shortest distance across 1.88 Å (B–P, the film's atom first); contacts within 1.17 times their covalent radii and 0.7 Å of both atoms' shortest: B–P 3.6 per nm² at 1.88–2.05 Å, B–Ga 3.6 per nm² at 2.18–2.28 Å, Cr–P 9.6 per nm² at 2.25–2.73 Å, Cr–Ga 12.0 per nm² at 2.40–2.96 Å", "structure": {"cell_A": [[3.843, 5.434, 0.0], [-11.528, 5.434, 0.0], [0.0, 0.0, 43.2]], "symbols": "Ga P Ga P Ga P Ga P Ga P Ga P Ga P Ga P Ga P Ga P Ga P Ga P Ga P Ga P Ga P Ga P Ga P Ga P Ga P Ga P Ga P Ga P Ga P Ga P Ga P Ga P Ga P Ga P Ga P Ga P Ga P Ga P Ga P Ga P Ga P Ga P Ga P Ga P Ga P Ga P B Cr Cr B B Cr Cr B B Cr Cr B B Cr Cr B B Cr Cr B B Cr Cr B B Cr Cr B B Cr Cr B B Cr Cr B B Cr Cr B B Cr Cr B B Cr Cr B B Cr Cr B B Cr Cr B B Cr Cr B B Cr Cr B B Cr Cr B B Cr Cr B B Cr Cr B B Cr Cr B B Cr Cr B B Cr Cr B B Cr Cr B B Cr Cr B B Cr Cr B B Cr Cr B B Cr Cr B B Cr Cr B B Cr Cr B B Cr Cr B", "substrate_atoms": 80, "positions_from_the_learned_potential_A": [[-5.77, 7.77, 7.36], [-7.69, 6.64, 6.76], [-7.69, 5.44, 8.81], [-5.77, 9.51, 8.9], [-5.76, 8.14, 10.83], [-7.69, 6.77, 10.79], [-7.69, 5.43, 12.73], [-5.76, 9.51, 12.73], [-5.76, 8.15, 14.65], [-7.69, 6.79, 14.65], [-7.69, 5.43, 16.57], [-5.76, 9.51, 16.57], [-5.76, 8.15, 18.49], [-7.69, 6.79, 18.49], [-7.71, 5.39, 20.39], [-5.76, 9.43, 20.47], [-5.77, 7.99, 22.36], [-7.76, 6.77, 22.29], [-8.39, 6.31, 24.51], [-6.01, 8.71, 24.58], [-1.93, 7.77, 7.36], [-3.85, 6.64, 6.76], [-3.84, 5.44, 8.81], [-5.77, 4.08, 8.9], [-1.92, 8.14, 10.83], [-3.84, 6.77, 10.79], [-3.84, 5.43, 12.73], [-5.76, 4.08, 12.73], [-5.76, 2.72, 14.65], [-3.84, 6.79, 14.65], [-3.84, 5.43, 16.57], [-5.76, 4.08, 16.57], [-5.76, 2.72, 18.49], [-3.84, 6.79, 18.49], [-3.81, 5.47, 20.4], [-5.75, 4.11, 20.44], [-5.77, 2.85, 22.42], [-3.73, 6.76, 22.38], [-3.33, 5.27, 24.18], [-5.98, 4.21, 24.53], [-9.61, 7.77, 7.36], [-0.01, 1.2, 6.76], [-0.0, 0.0, 8.81], [1.92, 4.08, 8.9], [-9.61, 8.14, 10.83], [-0.0, 1.34, 10.79], [0.0, 0.0, 12.73], [1.92, 4.08, 12.73], [1.92, 2.72, 14.65], [0.0, 1.36, 14.65], [0.0, 0.0, 16.57], [1.92, 4.08, 16.57], [1.92, 2.72, 18.49], [-0.0, 1.36, 18.49], [-7.65, 10.82, 20.36], [1.9, 4.14, 20.36], [1.92, 2.76, 22.21], [0.06, 1.33, 22.22], [-0.25, 0.55, 24.42], [2.04, 4.09, 24.2], [-1.93, 2.34, 7.36], [-0.01, 6.64, 6.76], [-0.0, 5.44, 8.81], [-1.92, 4.08, 8.9], [-1.92, 2.7, 10.83], [-0.0, 6.77, 10.79], [0.0, 5.43, 12.73], [-1.92, 4.08, 12.73], [-1.92, 2.72, 14.65], [-0.0, 6.79, 14.65], [0.0, 5.43, 16.57], [-1.92, 4.08, 16.57], [-1.92, 2.72, 18.49], [-0.0, 6.79, 18.49], [-0.04, 5.47, 20.39], [-1.92, 4.09, 20.4], [-1.9, 2.63, 22.21], [-0.02, 6.86, 22.29], [0.06, 5.46, 24.15], [-1.49, 3.66, 24.27], [-2.75, 2.12, 36.44], [-0.93, 7.57, 36.11], [0.66, 5.3, 35.85], [-1.44, 5.46, 35.98], [-0.68, 6.33, 34.5], [-2.74, 2.1, 34.28], [-1.17, 4.23, 33.97], [0.6, 5.41, 33.77], [1.38, 6.38, 32.52], [-0.7, 6.46, 32.36], [0.88, 4.25, 31.97], [-1.2, 4.33, 31.81], [-0.42, 5.31, 30.56], [1.35, 6.48, 30.4], [-0.92, 7.53, 30.03], [0.86, 4.34, 29.83], [1.64, 5.33, 28.58], [-0.44, 5.41, 28.42], [-2.7, 2.12, 28.08], [-0.94, 7.65, 27.92], [-0.14, 4.25, 26.56], [1.57, 5.5, 26.45], [-0.7, 6.47, 26.28], [-2.78, 2.12, 25.93], [-2.75, 6.47, 36.44], [-4.77, 6.49, 36.11], [-3.18, 4.21, 35.85], [-5.28, 4.37, 35.98], [-4.52, 5.25, 34.5], [-2.74, 6.45, 34.28], [-5.02, 3.14, 33.97], [-3.25, 4.32, 33.77], [-2.47, 5.29, 32.52], [-4.54, 5.37, 32.36], [-2.97, 3.16, 31.97], [-5.04, 3.24, 31.81], [-4.26, 4.23, 30.56], [-2.49, 5.39, 30.4], [-4.76, 6.44, 30.02], [-2.99, 3.26, 29.85], [-2.21, 4.24, 28.61], [-4.29, 4.31, 28.44], [-2.73, 6.46, 28.09], [-4.79, 6.55, 27.9], [-4.02, 3.11, 26.53], [-2.29, 4.37, 26.5], [-4.55, 5.33, 26.24], [-2.73, 6.51, 25.94], [-6.59, 5.38, 36.44], [-8.62, 5.4, 36.11], [-3.18, 8.56, 35.85], [-5.28, 8.72, 35.98], [-8.37, 4.16, 34.5], [-6.58, 5.36, 34.28], [-5.02, 7.49, 33.97], [-3.25, 8.67, 33.77], [-6.31, 4.21, 32.52], [-8.38, 4.28, 32.36], [-2.97, 7.51, 31.97], [-5.04, 7.59, 31.81], [-4.26, 8.57, 30.56], [-6.33, 4.3, 30.4], [-8.61, 5.36, 29.99], [-3.0, 7.6, 29.85], [-6.06, 3.15, 28.64], [-4.28, 8.66, 28.42], [-6.56, 5.37, 28.06], [-8.63, 5.45, 27.84], [-4.02, 7.47, 26.53], [-6.11, 3.21, 26.56], [-8.33, 4.28, 26.1], [-6.55, 5.5, 25.88], [-6.59, 9.73, 36.44], [2.91, 4.31, 36.11], [-7.02, 7.47, 35.85], [-9.12, 7.63, 35.98], [-8.37, 8.51, 34.5], [-6.58, 9.71, 34.28], [-8.86, 6.4, 33.97], [-7.09, 7.58, 33.77], [-6.31, 8.55, 32.52], [-8.38, 8.63, 32.36], [-6.81, 6.43, 31.97], [-8.88, 6.5, 31.81], [-8.1, 7.49, 30.56], [-6.33, 8.65, 30.4], [2.93, 4.27, 29.99], [-6.84, 6.52, 29.84], [-6.05, 7.51, 28.63], [-8.12, 7.58, 28.42], [-6.55, 9.73, 28.02], [2.91, 4.37, 27.83], [-7.83, 6.43, 26.58], [-6.09, 7.58, 26.56], [-8.26, 8.68, 26.06], [-6.54, 9.97, 25.87], [1.1, 3.21, 36.44], [-0.93, 3.22, 36.11], [0.66, 0.95, 35.85], [-1.44, 1.11, 35.98], [-0.68, 1.99, 34.5], [1.1, 3.19, 34.28], [2.67, 5.31, 33.97], [0.6, 1.06, 33.77], [1.38, 2.03, 32.52], [-0.7, 2.11, 32.36], [-10.65, 5.34, 31.97], [2.64, 5.42, 31.81], [-0.42, 0.96, 30.56], [1.35, 2.13, 30.4], [-0.91, 3.19, 30.01], [-10.68, 5.44, 29.82], [-9.89, 6.43, 28.58], [-0.44, 1.07, 28.42], [1.15, 3.21, 28.01], [-0.94, 3.3, 27.87], [3.68, 5.38, 26.58], [-9.95, 6.57, 26.47], [-0.71, 2.23, 26.13], [1.13, 3.25, 25.81]], "relaxed_positions_A": [[-5.77, 7.77, 7.36], [-7.69, 6.64, 6.76], [-7.69, 5.44, 8.81], [-5.77, 9.51, 8.9], [-5.76, 8.14, 10.83], [-7.69, 6.77, 10.79], [-7.69, 5.43, 12.73], [-5.76, 9.51, 12.73], [-5.76, 8.15, 14.65], [-7.69, 6.79, 14.65], [-7.69, 5.43, 16.57], [-5.76, 9.51, 16.57], [-5.76, 8.15, 18.49], [-7.69, 6.79, 18.49], [-7.72, 5.38, 20.41], [-5.76, 9.41, 20.48], [-5.8, 7.99, 22.4], [-7.79, 6.76, 22.32], [-8.47, 6.36, 24.52], [-6.05, 8.68, 24.64], [-1.93, 7.77, 7.36], [-3.85, 6.64, 6.76], [-3.84, 5.44, 8.81], [-5.77, 4.08, 8.9], [-1.92, 8.14, 10.83], [-3.84, 6.77, 10.79], [-3.84, 5.43, 12.73], [-5.76, 4.08, 12.73], [-5.76, 2.72, 14.65], [-3.84, 6.79, 14.65], [-3.84, 5.43, 16.57], [-5.76, 4.08, 16.57], [-5.76, 2.72, 18.49], [-3.84, 6.79, 18.49], [-3.82, 5.46, 20.42], [-5.76, 4.11, 20.44], [-5.79, 2.86, 22.44], [-3.75, 6.74, 22.41], [-3.27, 5.29, 24.23], [-5.99, 4.18, 24.6], [-9.61, 7.77, 7.36], [-0.01, 1.2, 6.76], [-0.0, 0.0, 8.81], [1.92, 4.08, 8.9], [-9.61, 8.14, 10.83], [-0.0, 1.34, 10.79], [0.0, 0.0, 12.73], [1.92, 4.08, 12.73], [1.92, 2.72, 14.65], [0.0, 1.36, 14.65], [0.0, 0.0, 16.57], [1.92, 4.08, 16.57], [1.92, 2.72, 18.49], [0.0, 1.36, 18.49], [-7.65, 10.81, 20.37], [1.89, 4.15, 20.35], [1.9, 2.8, 22.22], [0.05, 1.35, 22.21], [-0.26, 0.6, 24.41], [2.03, 4.11, 24.19], [-1.93, 2.34, 7.36], [-0.01, 6.64, 6.76], [-0.0, 5.44, 8.81], [-1.92, 4.08, 8.9], [-1.92, 2.7, 10.83], [-0.0, 6.77, 10.79], [0.0, 5.43, 12.73], [-1.92, 4.08, 12.73], [-1.92, 2.72, 14.65], [0.0, 6.79, 14.65], [0.0, 5.43, 16.57], [-1.92, 4.08, 16.57], [-1.92, 2.72, 18.49], [0.0, 6.79, 18.49], [-0.04, 5.48, 20.41], [-1.92, 4.1, 20.39], [-1.9, 2.66, 22.23], [-0.04, 6.88, 22.29], [0.07, 5.51, 24.17], [-1.43, 3.64, 24.29], [-2.73, 2.11, 36.47], [-0.92, 7.56, 36.14], [0.68, 5.29, 35.88], [-1.42, 5.45, 36.01], [-0.66, 6.33, 34.53], [-2.72, 2.09, 34.32], [-1.16, 4.22, 34.0], [0.61, 5.4, 33.81], [1.39, 6.37, 32.56], [-0.68, 6.45, 32.39], [0.89, 4.24, 32.01], [-1.18, 4.32, 31.84], [-0.4, 5.3, 30.6], [1.37, 6.47, 30.44], [-0.9, 7.53, 30.06], [0.87, 4.33, 29.86], [1.66, 5.32, 28.61], [-0.43, 5.4, 28.45], [-2.7, 2.11, 28.09], [-0.93, 7.63, 27.94], [-0.14, 4.25, 26.58], [1.57, 5.49, 26.5], [-0.69, 6.44, 26.3], [-2.78, 2.11, 25.92], [-2.73, 6.46, 36.47], [-4.76, 6.48, 36.14], [-3.16, 4.21, 35.88], [-5.26, 4.36, 36.01], [-4.51, 5.24, 34.53], [-2.72, 6.44, 34.32], [-5.0, 3.13, 34.0], [-3.23, 4.31, 33.81], [-2.45, 5.29, 32.56], [-4.52, 5.36, 32.39], [-2.95, 3.16, 32.01], [-5.02, 3.23, 31.84], [-4.24, 4.22, 30.6], [-2.47, 5.38, 30.44], [-4.75, 6.44, 30.05], [-2.97, 3.25, 29.88], [-2.2, 4.23, 28.63], [-4.27, 4.28, 28.44], [-2.73, 6.43, 28.11], [-4.78, 6.53, 27.92], [-4.03, 3.09, 26.52], [-2.29, 4.32, 26.52], [-4.56, 5.3, 26.25], [-2.73, 6.5, 25.96], [-6.57, 5.37, 36.47], [-8.6, 5.39, 36.14], [-3.16, 8.55, 35.88], [-5.26, 8.71, 36.01], [-8.35, 4.15, 34.53], [-6.56, 5.35, 34.32], [-5.0, 7.48, 34.0], [-3.23, 8.66, 33.81], [-6.29, 4.2, 32.56], [-8.37, 4.28, 32.39], [-2.95, 7.5, 32.01], [-5.02, 7.58, 31.84], [-4.24, 8.56, 30.6], [-6.32, 4.29, 30.44], [-8.59, 5.36, 30.02], [-2.98, 7.59, 29.89], [-6.04, 3.14, 28.67], [-4.26, 8.64, 28.43], [-6.56, 5.37, 28.08], [-8.62, 5.44, 27.85], [-4.02, 7.44, 26.55], [-6.11, 3.17, 26.6], [-8.32, 4.27, 26.11], [-6.56, 5.51, 25.89], [-6.57, 9.72, 36.47], [2.93, 4.3, 36.14], [-7.0, 7.47, 35.88], [-9.11, 7.62, 36.01], [-8.35, 8.5, 34.53], [-6.56, 9.7, 34.32], [-8.84, 6.39, 34.0], [-7.07, 7.57, 33.81], [-6.29, 8.55, 32.56], [-8.37, 8.62, 32.39], [-6.79, 6.42, 32.01], [-8.87, 6.49, 31.84], [-8.08, 7.48, 30.6], [-6.32, 8.64, 30.44], [2.95, 4.27, 30.02], [-6.82, 6.5, 29.87], [-6.03, 7.5, 28.66], [-8.11, 7.57, 28.44], [-6.54, 9.74, 28.03], [2.91, 4.36, 27.84], [-7.83, 6.44, 26.61], [-6.09, 7.56, 26.59], [-8.24, 8.71, 26.06], [-6.54, 10.01, 25.87], [1.11, 3.2, 36.47], [-0.92, 3.22, 36.14], [0.68, 0.94, 35.88], [-1.42, 1.1, 36.01], [-0.66, 1.98, 34.53], [1.12, 3.18, 34.32], [2.69, 5.31, 34.0], [0.61, 1.05, 33.81], [1.39, 2.02, 32.56], [-0.68, 2.1, 32.39], [-10.63, 5.33, 32.01], [2.66, 5.41, 31.84], [-0.4, 0.96, 30.6], [1.37, 2.12, 30.44], [-0.9, 3.19, 30.03], [-10.66, 5.43, 29.85], [-9.88, 6.42, 28.6], [-0.43, 1.06, 28.46], [1.15, 3.2, 28.05], [-0.93, 3.29, 27.89], [3.68, 5.4, 26.6], [-9.94, 6.58, 26.47], [-0.72, 2.25, 26.13], [1.15, 3.27, 25.84]], "largest_force_eV_per_A": 0.025}, "notes_on_the_results": {"warnings": ["The joined cell has rearranged, moving an atom of Ga in GaP by 1.2 Å, and another search could end elsewhere.", "The crystals have begun to react or mix, and the values include that. These atoms have lost at least half of their shortest bonds to their own crystal, and are bonded to the other: 1 Ga of GaP (from P to B) and 1 P of GaP (from Ga to B)."]}, "run_times": ["structure search with the learned potential PET-MAD and D3 (200 atoms): 476 s on 16 vCPUs (AMD EPYC).", "r²SCAN+rVV10 potentials and edges of a bulk crystal in our DFT code (2 atoms): 3 s on 16 vCPUs (AMD EPYC).", "HSE06 band edges of a bulk crystal in our DFT code (2 atoms): 8 s on 16 vCPUs (Intel Xeon).", "r²SCAN+rVV10 relaxation of a slab in our DFT code, 3 runs (80 to 200 atoms): 43 to 640 s each on 16 vCPUs (AMD EPYC).", "r²SCAN+rVV10 single point of a slab in our DFT code (200 atoms): 447 s on 60 vCPUs (Intel Xeon).", "r²SCAN+rVV10 single point of a slab in our DFT code, 2 runs (80 to 120 atoms): 98 to 220 s each on 16 vCPUs (AMD EPYC, Intel Xeon)."]}